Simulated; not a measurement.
{"formula": "Sr4AlSn3", "space_group": "Pmm2", "property": "orbital make-up of the electronic states", "method": {"name": "r²SCAN, with Löwdin's projections of the states", "program": "our DFT code", "known_error": "In our tests on 61 crystals, our DFT code and VASP agreed within 0.05 eV on a centre and 1 point on a share nine times in ten, but another choice of orbitals often changes a share by 10 to 60% of itself, and typically moves a centre by 0.1 eV, or by 0.3 for an early metal's d and 0.7 for a metal's p."}, "notes": ["Our DFT code projects the states on free atoms' orbitals, made orthogonal by Löwdin's method, and our own script averages over energy, so counts and shares are approximate.", "A shell's centre is the mean energy of the middle 80% of its filled states, over all its element's atoms, and its marks are the means around their 10% and 90% points. Its count includes its share of the bonds, so a formally empty shell has one too.", "Energies are from the Fermi level, and states are counted down to −17 eV. A shell may have gaps between its marks, so its centre is a mean and needn't be a level. Weight in a distant band can pull a mark far out, and the centre too.", "Densities of states are of both spins, and are converged to about 5%, except beside narrow peaks and in dips. Those at the Fermi level are averaged over about 0.1 eV, so beside a steep edge they take in its tail.", "The rest of the states lies in shells that aren't named, such as most elements' outer s, or in no orbital, as between the atoms. Most metals' empty p shells aren't projected on, so their neighbours' counts and shares take in part of that weight.", "The empty d shell of Sr is projected on for the shares, and not for the counts.", "The d shell of Sr is wide enough to take in part of the neighbours' states, so its weight at the Fermi level can be too high.", "These states are calculated without spin–orbit coupling, which would split Sn 5p."], "values": {"filled_shells": {"Al 3p": {"electrons_per_atom": 2.8, "centre_eV": -1.44, "lower_mark_eV": -5.1, "upper_mark_eV": -0.3}, "Sn 5s": {"electrons_per_atom": 1.6, "centre_eV": -7.31, "lower_mark_eV": -9.1, "upper_mark_eV": -4.2}, "Sn 5p": {"electrons_per_atom": 3.6, "centre_eV": -1.99, "lower_mark_eV": -4.5, "upper_mark_eV": -0.8}}, "states_at_the_fermi_level_per_eV_per_atom": 0.27, "mean_states_per_eV_per_atom_in_ranges_from_the_fermi_level": {"−1.5 to 0 eV": 0.56, "−0.3 to 0 eV": 0.26, "0 to 0.3 eV": 0.32, "0 to 1.5 eV": 0.56}, "shares_at_the_fermi_level_percent": {"Sr 4d": 50, "Sn 5p": 21, "Al 3p": 21, "Sn 5s": 1, "the rest": 6}, "states_at_the_fermi_level_per_eV_per_atom_of_its_element": {"Sr 4d": 0.27, "Al 3p": 0.47, "Sn 5s": 0.011, "Sn 5p": 0.16}}, "structure": {"cell": {"a": 4.545, "b": 5.03, "c": 12.088}, "sites": [["Sr", "1a", 0, 0, 0], ["Sr", "1b", 0, 0.5, 0.4963], ["Sr", "1c", 0.5, 0, 0.7232], ["Sr", "1d", 0.5, 0.5, 0.2253], ["Al", "1a", 0, 0, 0.2922], ["Sn", "1b", 0, 0.5, 0.7838], ["Sn", "1c", 0.5, 0, 0.4322], ["Sn", "1d", 0.5, 0.5, 0.9377]], "relaxed_in": "r²SCAN", "starting_structure": "a guess, made by putting other elements into a known structure and scaling its cell"}, "ground_state": {"method": "r²SCAN", "program": "our DFT code", "energy_above_hull_meV_per_atom": 28, "magnetic_order": "none"}, "notes_on_the_results": {"notes": ["Within 1.5 eV of the Fermi level the density of states, per eV and atom and averaged over about 0.1 eV, is highest (0.82) at −1.20 eV. Within 1.5 eV of the Fermi level it is lowest (0.25) at −0.15 eV."]}, "run_times": {"this_property": ["Our DFT code, r²SCAN single point with density of states, 2 runs (8 atoms, 168 k-points, 1,170-point k-mesh for the density of states): 42 to 46 s each on 16 vCPUs (AMD EPYC).", "Of these, the runs added for the analysis of the shells (methods run: r²SCAN) used 11 vCPU-minutes.", "Of these, the runs added for the analysis of the Fermi level (methods run: r²SCAN) used 12 vCPU-minutes.", "A calculation may also rest on runs that weren't added for it."]}}